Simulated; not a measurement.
{"series": "Single impacts of H at 25 eV on a free monolayer of h-BN, along the normal", "what_changes": "the aim", "about": "These values are gathered from the members' own records, and the series may have further members that aren't given here. A pair of members is compared in the methods that have both. The methods disagree on it if two put it in opposite orders, each by more than any stated margin, and it's otherwise too close to tell if one is within that margin. Signs are counted likewise. A percentage is null where the mean size is within the margin. Agreement between methods doesn't show that they're right.", "quantities": [{"quantity": "the share of its energy that the projectile takes away, in %", "methods_and_checks": ["Each value is from one trajectory of a neutral atom into a slab at rest, by Born–Oppenheimer dynamics in VASP in the functional that is named. It hasn't been checked against measurements. The periodic cells are small, which can change what leaves and the damage. Such cells were tested against much larger ones with Ar, on a learned potential. Where either cell lost an atom off its top, both lost as many in about 70%. The counts of broken bonds differed by 28% of their mean. Bonds are judged by distance."], "members": [{"member": "a point 0.1 Å from the highest B atom", "note": "In r²SCAN: The H is reflected, and keeps 18.98 eV (75.9% of its energy). Nothing else leaves within 142 fs. No bond is left broken or new.", "r²SCAN": 75.9}, {"member": "point 1 of an evenly scattered sequence", "note": "In r²SCAN: The H goes right through the slab, and keeps 20.85 eV (83.4% of its energy). Nothing else leaves within 87 fs. No bond is left broken or new.", "r²SCAN": 83.4}]}, {"quantity": "the greatest kinetic energy of any of the slab's atoms, in eV", "methods_and_checks": ["Each value is from one trajectory of a neutral atom into a slab at rest, by Born–Oppenheimer dynamics in VASP in the functional that is named. It hasn't been checked against measurements."], "members": [{"member": "a point 0.1 Å from the highest B atom", "r²SCAN": 5.87}, {"member": "point 1 of an evenly scattered sequence", "r²SCAN": 1.85}]}, {"quantity": "the potential energy at the step with the greatest force on the projectile, in eV", "methods_and_checks": ["Single points in VASP on structures from one r²SCAN trajectory for each member, counted from the slab at rest and the projectile far away. All the methods share those structures, and what an impact leaves is partly chance, so their agreement doesn't make a jump between members a trend. No such energy has been checked against a measurement."], "members": [{"member": "a point 0.1 Å from the highest B atom", "r²SCAN": 22.78, "r²SCAN+rVV10": 22.76, "PBEsol": 22.48, "RPBE": 22.8}, {"member": "point 1 of an evenly scattered sequence", "r²SCAN": 10.5, "r²SCAN+rVV10": 10.48, "PBEsol": 10.21, "RPBE": 10.6, "HSE06": 10.62}], "agreement": {"margin": 0.2, "all methods": {"on_each_member's_sign": {"agree": 2, "disagree": 0}, "on_each_pair's_order": {"agree": 1, "disagree": 0}}, "r²SCAN+rVV10 against r²SCAN": {"on_each_member's_sign": {"agree": 2, "disagree": 0}, "on_each_pair's_order": {"agree": 1, "disagree": 0}, "mean_difference": -0.02, "mean_absolute_difference_as_percent_of_the_mean_size": 0.1, "mean_absolute_difference_in_changes_between_members_as_percent_of_their_mean_size": 0.0}, "PBEsol against r²SCAN": {"on_each_member's_sign": {"agree": 2, "disagree": 0}, "on_each_pair's_order": {"agree": 1, "disagree": 0}, "mean_difference": -0.295, "mean_absolute_difference_as_percent_of_the_mean_size": 1.8, "mean_absolute_difference_in_changes_between_members_as_percent_of_their_mean_size": 0.1}, "RPBE against r²SCAN": {"on_each_member's_sign": {"agree": 2, "disagree": 0}, "on_each_pair's_order": {"agree": 1, "disagree": 0}, "mean_difference": 0.06, "mean_absolute_difference_as_percent_of_the_mean_size": 0.4, "mean_absolute_difference_in_changes_between_members_as_percent_of_their_mean_size": 0.7}}}]}